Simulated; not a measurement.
{"solid": "Si3N4", "about": "A crystal that was tested as a rival to conductors in their atomic layer deposition. It may be unstable, or no solid at these temperatures. It was relaxed from 2 structures of databases, of which the lowest goes on, with no shaking. No other forms were searched, so this needn't be the lowest or the usual one.", "method": "Plane-wave PAW DFT, with no Hubbard U or spin–orbit coupling. rev-vdW-DF2 made the structures, and the other functionals are single points on those. Each energy had a search for lower electronic states, and is extrapolated to no smearing. optB88-vdW is close kin to rev-vdW-DF2, so their agreement shows little, and RPBE has no dispersion, which leaves layered and molecular crystals strained or unbound. Every functional's thermal terms come from rev-vdW-DF2's harmonic phonons (by phonopy), at a fixed volume, with no electronic, magnetic or configurational entropy. Melting, sublimation and other changes of phase are ignored.", "lab_check": "This sort of solid hasn't been checked against measurements here.", "formation_in_eV_an_atom": {"from": "solid Si and N₂ as an ideal gas at 1 bar", "static_energy": {"rev-vdW-DF2": -1.186, "r²SCAN+rVV10": -1.335, "optB88-vdW": -1.213, "RPBE": -0.876}, "agreement_on_that": "The methods agree on the sign, and range over 0.46 eV an atom, or 40% of their mean.", "enthalpy_at_298_K": {"rev-vdW-DF2": -1.164, "r²SCAN+rVV10": -1.313, "optB88-vdW": -1.191, "RPBE": -0.854}, "free_energy_at_200_°C": {"rev-vdW-DF2": -0.899, "r²SCAN+rVV10": -1.048, "optB88-vdW": -0.926, "RPBE": -0.59}, "free_energy_at_300_°C": {"rev-vdW-DF2": -0.843, "r²SCAN+rVV10": -0.992, "optB88-vdW": -0.87, "RPBE": -0.534}, "free_energy_at_400_°C": {"rev-vdW-DF2": -0.787, "r²SCAN+rVV10": -0.936, "optB88-vdW": -0.814, "RPBE": -0.478}}, "in_rev-vdW-DF2": {"space_group": "P6_3/m (176)", "volume_in_Å³_an_atom": 10.54, "shortest_distances_in_Å": {"N–N": 2.789, "N–Si": 1.738, "Si–Si": 2.92}, "structure": {"cell": {"a_Å": 7.639, "b_Å": 7.639, "c_Å": 2.92, "alpha": 90.0, "beta": 90.0, "gamma": 120.0}, "fractional_positions": "Si 0.2318 0.4061 0.2500; Si 0.4061 0.1743 0.7500; Si 0.8257 0.2318 0.7500; Si 0.1743 0.7682 0.2500; Si 0.5939 0.8257 0.2500; Si 0.7682 0.5939 0.7500; N 0.3333 0.6667 0.2500; N 0.6667 0.3333 0.7500; N 0.9698 0.3000 0.2500; N 0.3000 0.3302 0.7500; N 0.6698 0.9698 0.7500; N 0.3302 0.0302 0.2500; N 0.0302 0.7000 0.7500; N 0.7000 0.6698 0.2500"}, "other_forms": [{"space_group": "P31c (159)", "higher_by_eV_an_atom": 0.003}], "phonons": {"atoms_in_the_supercell": 42, "highest_in_cm⁻¹_with_no_LO–TO_splitting": 1031, "zero_point_energy_in_eV_an_atom": 0.112, "entropy_at_298_K_in_J/K_a_mole_of_formula_units": 66.2}}, "Kohn–Sham_gap_in_eV_on_the_k-mesh,_which_can_miss_the_band_edges_or_a_crossing": {"rev-vdW-DF2": 4.29, "r²SCAN+rVV10": 4.9, "optB88-vdW": 4.38, "RPBE": 4.36}, "doubts": ["Some of these results are doubtful; see the notes after them."], "notes_on_the_results": {"doubts": ["0.3% of its modes are imaginary, down to 62i cm⁻¹, so either this structure would distort or the supercell or its k-mesh is too small. They count as 50 cm⁻¹, which makes its entropy doubtful."]}, "run_times": ["rev-vdW-DF2 relaxation of a crystal, 2 runs (14 to 28 atoms): 9 to 20 s each on 16 vCPUs (AMD EPYC).", "rev-vdW-DF2 single point, with a search for lower electronic states, 2 runs (14 to 28 atoms): 7 to 17 s each on 16 vCPUs (AMD EPYC).", "r²SCAN+rVV10 single point, with a search for lower electronic states (14 atoms): 7 s on 16 vCPUs (AMD EPYC).", "optB88-vdW single point, with a search for lower electronic states (14 atoms): 9 s on 16 vCPUs (AMD EPYC).", "RPBE single point, with a search for lower electronic states (14 atoms): 6 s on 16 vCPUs (AMD EPYC).", "rev-vdW-DF2 forces for phonopy's finite displacements, in the DFT code (42 atoms): 50 s on 16 vCPUs (AMD EPYC)."]}